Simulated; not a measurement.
{"formula": "Gd2Ru2Ir3B4", "space_group": "Fmmm", "property": "Bader charges", "method": {"name": "r²SCAN, with Bader's analysis of the density", "program": "our DFT code", "known_error": "In our tests on over 100 crystals, our DFT code's and VASP's mean charges of an element differed by 0.01 e in the median, and by about 0.3 e at most, in perchlorates, where our DFT code's match a calculation with all the electrons."}, "notes": ["A Bader charge is not an oxidation state: in a salt it's usually smaller, and in an alloy it also counts how the atoms share the space.", "Our own script averages the atoms' charges, and gives any maximum of the density on a bond between two like atoms of a non-metal or metalloid to those atoms.", "Electrons between the atoms, as in an electride, count as an atom's unless the density has a maximum there.", "The values leave out spin–orbit coupling.", "The remaining notes are on the crystal's structure and ground state.", "r²SCAN can choose the wrong magnetic order in a metal."], "values": {"mean_charges_e": {"Gd": 1.66, "Ru": -0.19, "Ir": -0.91, "B": -0.05}, "mean_basin_volumes_Å3": {"Gd": 16.1, "Ru": 15.5, "Ir": 18.9, "B": 8.1}}, "structure": {"cell": {"a": 5.474, "b": 9.687, "c": 11.487}, "sites": [["Gd", "8i", 0, 0, 0.3616], ["Ru", "8e", 0.25, 0.25, 0], ["Ir", "4a", 0, 0, 0], ["Ir", "8f", 0.25, 0.25, 0.25], ["B", "16m", 0, 0.1606, 0.1304]], "relaxed_in": "r²SCAN", "starting_structure": "a guess, made by putting other elements into another crystal's structure, and relaxing or resizing it with learned potentials"}, "ground_state": {"method": "r²SCAN", "program": "our DFT code", "energy_above_hull_meV_per_atom": 0, "magnetic_order": "ferromagnetic"}, "run_times": {"this_property": ["Our DFT code, r²SCAN single point with Bader charges (11 atoms, 768 k-points, spin-polarised): 25 s on 16 vCPUs (AMD EPYC)."]}}